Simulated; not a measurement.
{"formula": "RaLaMgRuO6", "space_group": "I-4", "property": "magnetic ground state among collinear orders", "method": {"name": "r²SCAN", "program": "dft", "known_error": "On insulators without a U in our tests, it told rightly whether a magnet has a net moment or is an antiferromagnet in 124 of 135, missed measured ordered moments by 0.4 μB on average, and gave an order to 9 of 22 that really have none."}, "notes": ["The moments are spins alone, and a site's is that within a sphere whose radius is about 0.4 of its atom's shortest bond. That holds only a third to three quarters of a 4d or 5d ion's spin.", "A label such as O1 counts that element's sites, in the structure's order.", "The values with spin–orbit coupling rest on a further run, with no atom moved and the spins started along c. All the others leave it out.", "Nearly all the compounds of Ra from which the hull is built are copies of like elements' compounds, so a missing competing phase is likelier than usual.", "The magnetic orders were compared without spin–orbit coupling, which is strong on Ru, and can change which is lowest."], "caution": "Some of these results are doubtful; see the notes after them.", "values": {"magnetic_order": "antiferromagnetic", "kind_of_order_is_decided_in_this_method": true, "net_moment_μB_per_formula_unit": 0.0, "site_moments_μB": {"Ru": [1.53, -1.53], "O1": [0.13, -0.13], "O2": [0.12, -0.12]}, "with_spin_orbit": {"sizes_of_spin_moments_μB": {"Ru": 1.52}}, "without_it_on_the_same_k_points": {"sizes_of_spin_moments_μB": {"Ru": 1.53}}, "list_of_orders": [{"order": "the ground state's order (spins opposed in all of the Ru–Ru pairs at 5.65 Å and half at 5.70 Å)", "energy_meV_per_magnetic_atom": -33}, {"order": "spins opposed in none of the Ru–Ru pairs at 5.65 Å and all at 5.70 Å", "energy_meV_per_magnetic_atom": -27}, {"order": "spins opposed in half of the Ru–Ru pairs at 5.65 Å and half at 5.70 Å", "energy_meV_per_magnetic_atom": -23}, {"order": "parallel spins", "energy_meV_per_magnetic_atom": 0}]}, "structure": {"cell": {"a": 5.648, "c": 8.133}, "sites": [["Ra", "2a", 0, 0, 0], ["La", "2b", 0, 0, 0.5], ["Mg", "2c", 0, 0.5, 0.25], ["Ru", "2d", 0, 0.5, 0.75], ["O", "4f", 0, 0.5, 0.5084], ["O", "8g", 0.2017, 0.2176, 0.7312]], "relaxed_in": "r²SCAN", "starting_structure": "a guess, made by putting other elements into another crystal's structure, with its cell estimated from like compounds, by learned potentials and a fit to DFT's volumes"}, "ground_state": {"method": "r²SCAN", "program": "dft", "energy_above_hull_meV_per_atom": 48}, "notes_on_the_results": {"notes": ["By their coarse meshes of k-points, the list's energies can be several meV off.", "Spins are opposed in all of the Ru–Ru pairs at 5.65 Å and in half at 5.70 Å. The spins form alternating (110) layers, 4.0 Å apart.", "This is the lowest state found from five collinear starts. The list's distances and energies, per Ru, are from rougher runs with fewer k-points, on the structure relaxed from parallel spins. With the two compared states relaxed and with the full k-points, this state lies 33 meV per Ru below parallel spins. The list leaves out the state without moments, which lies at +948.", "Without a U, the gap in r²SCAN of a compound with moments on an open d shell can be several times too narrow."]}}